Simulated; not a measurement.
{"series": "Selective deposition: Hf(NMe₂)₄ [tetrakis(dimethylamido)hafnium] on a layer of SiMe₂(NMe₂)₂ [bis(dimethylamino)dimethylsilane] on each surface", "what_changes": "the surface", "about": "These values are gathered from the members' own records, and the series may have further members that aren't given here. A pair of members is compared in the methods that have both. The methods disagree on it if two put it in opposite orders, each by more than any stated margin, and it's otherwise too close to tell if one is within that margin. Signs are counted likewise. A percentage is null where the mean size is within the margin. Agreement between methods doesn't show that they're right.", "quantities": [{"quantity": "the whole precursor's adsorption energy on the full layer, in eV", "methods_and_checks": ["Plane-wave PAW DFT on slabs in the DFT code. Learned potentials proposed the structures, r²SCAN+rVV10 converged them, and any other method is a single point on those. Energies have no zero-point terms. Each member has the fastest of its searched reactions, by transition-state theory at 250 °C and 10 Pa, so the sort can change along the series. A product can fall back until its by-product leaves, or until a further step uses it up, which is assumed to take a second. An H atom that splits off an arriving molecule on a metal is assumed not to return. The layer is one packing in a small periodic cell, on an ideal slab, and a missing molecule repeats in every cell. A real layer has a range of gaps, and boundaries and dirt, and can spread aside to make room. A co-reactant can also change it, as by hydrolysing a silane's remaining ligands. So these numbers don't say whether a real film grows. No barrier in a layer has been checked against a measurement. Forty cases on layers were searched again, from another seed and with twice the effort. In r²SCAN+rVV10, 76 bound states moved by 0.06 eV on average (5% of the binding), and three were lower by 0.2 to 0.9 eV. 126 reactions' tops moved by 0.15 eV (13% of their mean distance from the gas's level): 12 were lower by 0.2 to 1.3 eV, and 14 higher by 0.2 to 1.0. So the fastest rate at 250 °C moved over a hundredfold on 17 of 75 faces. Both searches share their potentials and their rules for sites, and can miss the same path. These are calculated steps on ideal slabs, and no forecast of whether or where a film grows, even where the methods agree. A rule that we built on such steps called 22 of 50 published cases of selective deposition rightly (44%), where always saying “no selectivity” gets 25."], "members": [{"member": "Cu₂O(100) with 5.6 bridging OH per nm² (a model of copper's native oxide)", "r²SCAN+rVV10": -1.03, "rev-vdW-DF2": -0.74, "optB88-vdW": -1.13, "HSE06-D3(BJ)": -1.01}, {"member": "a disordered RuO₂ layer on Ru(0001), with 3.8 OH per nm² (a model of ruthenium's native oxide)", "r²SCAN+rVV10": -1.13, "rev-vdW-DF2": -0.7, "optB88-vdW": -1.13}, {"member": "amorphous Al₂O₃ with 7.2 OH per nm²", "r²SCAN+rVV10": -0.64, "rev-vdW-DF2": -0.55, "optB88-vdW": -0.86, "HSE06-D3(BJ)": -0.68, "ωB97M-V": -0.71}, {"member": "amorphous HfO₂ with 6.7 OH per nm²", "r²SCAN+rVV10": -0.91, "rev-vdW-DF2": -0.74, "optB88-vdW": -1.16, "HSE06-D3(BJ)": -1.03, "ωB97M-V": -1.04}, {"member": "amorphous MoO₃ with 4.1 OH per nm² (a model of molybdenum's native oxide)", "r²SCAN+rVV10": -1.27, "rev-vdW-DF2": -0.92, "optB88-vdW": -1.46, "HSE06-D3(BJ)": -1.21}, {"member": "amorphous SiO₂ with 4.1 OH per nm²", "r²SCAN+rVV10": -0.72, "rev-vdW-DF2": -0.63, "optB88-vdW": -0.99, "HSE06-D3(BJ)": -0.76, "ωB97M-V": -0.85}, {"member": "amorphous Ta₂O₅ with 4.7 OH per nm²", "r²SCAN+rVV10": -0.72, "rev-vdW-DF2": -0.6, "optB88-vdW": -0.96, "HSE06-D3(BJ)": -0.73}, {"member": "amorphous TiO₂ with 4.1 OH per nm²", "r²SCAN+rVV10": -0.88, "rev-vdW-DF2": -0.75, "optB88-vdW": -1.16, "HSE06-D3(BJ)": -1.01}, {"member": "bare C54-TiSi₂(001)", "r²SCAN+rVV10": -0.69, "rev-vdW-DF2": -0.61, "optB88-vdW": -0.89}, {"member": "bare Co(0001)", "r²SCAN+rVV10": -1.89, "rev-vdW-DF2": -1.61, "optB88-vdW": -1.92}, {"member": "bare Mo(110)", "r²SCAN+rVV10": -0.68, "rev-vdW-DF2": -0.56, "optB88-vdW": -0.86}, {"member": "bare Pt(111)", "r²SCAN+rVV10": -1.64, "rev-vdW-DF2": -0.97, "optB88-vdW": -1.31}, {"member": "bare TiN(100)", "r²SCAN+rVV10": -0.86, "rev-vdW-DF2": -0.68, "optB88-vdW": -1.0}, {"member": "bare W(110)", "r²SCAN+rVV10": -0.78, "rev-vdW-DF2": -0.64, "optB88-vdW": -0.93}, {"member": "bare cubic TaN(100), distorted", "note": "Our TaN(100) has only three planes, which may be too few. ", "r²SCAN+rVV10": -0.87, "rev-vdW-DF2": -0.74, "optB88-vdW": -1.04}, {"member": "hydroxylated monoclinic ZrO₂(-111), with 4.5 bridging OH per nm²", "r²SCAN+rVV10": -0.57, "rev-vdW-DF2": -0.47, "optB88-vdW": -0.76, "HSE06-D3(BJ)": -0.64, "ωB97M-V": -0.67}, {"member": "methylated amorphous SiO₂ (a model of SiOCH), with 2.8 Si–CH₃ and 1.4 OH per nm²", "r²SCAN+rVV10": -0.82, "rev-vdW-DF2": -0.72, "optB88-vdW": -1.13, "HSE06-D3(BJ)": -0.94, "ωB97M-V": -0.93}, {"member": "β-Si₃N₄(0001) with 6.0 OH and 6.0 NH per nm²", "r²SCAN+rVV10": -0.57, "rev-vdW-DF2": -0.54, "optB88-vdW": -0.8, "HSE06-D3(BJ)": -0.67, "ωB97M-V": -0.64}]}, {"quantity": "the energy of the fastest reaction's top on the full layer, from the reactants, in eV"}, {"quantity": "the whole precursor's adsorption energy on the layer with one molecule missing, in eV", "methods_and_checks": ["Plane-wave PAW DFT on slabs in the DFT code. Learned potentials proposed the structures, r²SCAN+rVV10 converged them, and any other method is a single point on those. Energies have no zero-point terms. Each member has the fastest of its searched reactions, by transition-state theory at 250 °C and 10 Pa, so the sort can change along the series. A product can fall back until its by-product leaves, or until a further step uses it up, which is assumed to take a second. An H atom that splits off an arriving molecule on a metal is assumed not to return. The layer is one packing in a small periodic cell, on an ideal slab, and a missing molecule repeats in every cell. A real layer has a range of gaps, and boundaries and dirt, and can spread aside to make room. A co-reactant can also change it, as by hydrolysing a silane's remaining ligands. So these numbers don't say whether a real film grows. No barrier in a layer has been checked against a measurement. Forty cases on layers were searched again, from another seed and with twice the effort. In r²SCAN+rVV10, 76 bound states moved by 0.06 eV on average (5% of the binding), and three were lower by 0.2 to 0.9 eV. 126 reactions' tops moved by 0.15 eV (13% of their mean distance from the gas's level): 12 were lower by 0.2 to 1.3 eV, and 14 higher by 0.2 to 1.0. So the fastest rate at 250 °C moved over a hundredfold on 17 of 75 faces. Both searches share their potentials and their rules for sites, and can miss the same path. These are calculated steps on ideal slabs, and no forecast of whether or where a film grows, even where the methods agree. A rule that we built on such steps called 22 of 50 published cases of selective deposition rightly (44%), where always saying “no selectivity” gets 25."], "members": [{"member": "Cu₂O(100) with 5.6 bridging OH per nm² (a model of copper's native oxide)", "r²SCAN+rVV10": -1.55, "rev-vdW-DF2": -1.21, "optB88-vdW": -1.6, "HSE06-D3(BJ)": -1.64}, {"member": "a disordered RuO₂ layer on Ru(0001), with 3.8 OH per nm² (a model of ruthenium's native oxide)", "r²SCAN+rVV10": -2.01, "optB88-vdW": -2.13}, {"member": "amorphous Al₂O₃ with 7.2 OH per nm²", "r²SCAN+rVV10": -1.51, "rev-vdW-DF2": -1.27, "optB88-vdW": -1.71, "HSE06-D3(BJ)": -1.57, "ωB97M-V": -1.6}, {"member": "amorphous HfO₂ with 6.7 OH per nm²", "r²SCAN+rVV10": -1.45, "rev-vdW-DF2": -1.22, "optB88-vdW": -1.71, "HSE06-D3(BJ)": -1.71, "ωB97M-V": -1.49}, {"member": "amorphous MoO₃ with 4.1 OH per nm² (a model of molybdenum's native oxide)", "r²SCAN+rVV10": -2.11, "rev-vdW-DF2": -1.61, "optB88-vdW": -2.13, "HSE06-D3(BJ)": -1.97}, {"member": "amorphous SiO₂ with 4.1 OH per nm²", "r²SCAN+rVV10": -0.76, "rev-vdW-DF2": -0.68, "optB88-vdW": -1.13, "HSE06-D3(BJ)": -0.91, "ωB97M-V": -0.88}, {"member": "amorphous Ta₂O₅ with 4.7 OH per nm²", "r²SCAN+rVV10": -0.95, "rev-vdW-DF2": -0.64, "optB88-vdW": -1.12, "HSE06-D3(BJ)": -0.96, "ωB97M-V": -1.03}, {"member": "amorphous TiO₂ with 4.1 OH per nm²", "r²SCAN+rVV10": -2.03, "rev-vdW-DF2": -1.59, "optB88-vdW": -2.1, "HSE06-D3(BJ)": -2.0}, {"member": "bare C54-TiSi₂(001)", "r²SCAN+rVV10": -3.21, "rev-vdW-DF2": -2.91, "optB88-vdW": -3.16}, {"member": "bare Mo(110)", "r²SCAN+rVV10": -1.43, "rev-vdW-DF2": -1.05, "optB88-vdW": -1.3}, {"member": "bare Pt(111)", "r²SCAN+rVV10": -3.46, "rev-vdW-DF2": -2.65, "optB88-vdW": -2.85}, {"member": "bare TiN(100)", "r²SCAN+rVV10": -3.07, "rev-vdW-DF2": -2.55, "optB88-vdW": -2.9}, {"member": "bare W(110)", "r²SCAN+rVV10": -2.44, "rev-vdW-DF2": -1.96, "optB88-vdW": -2.12}, {"member": "bare cubic TaN(100), distorted", "note": "Our TaN(100) has only three planes, which may be too few. ", "r²SCAN+rVV10": -3.77, "rev-vdW-DF2": -3.02, "optB88-vdW": -3.37}, {"member": "hydroxylated monoclinic ZrO₂(-111), with 4.5 bridging OH per nm²", "r²SCAN+rVV10": -1.99, "rev-vdW-DF2": -1.46, "optB88-vdW": -1.96, "HSE06-D3(BJ)": -2.1, "ωB97M-V": -2.29}, {"member": "β-Si₃N₄(0001) with 6.0 OH and 6.0 NH per nm²", "r²SCAN+rVV10": -1.16, "rev-vdW-DF2": -1.01, "optB88-vdW": -1.43, "HSE06-D3(BJ)": -1.21, "ωB97M-V": -1.2}]}, {"quantity": "the energy of the fastest reaction's top on the layer with one molecule missing, from the reactants, in eV"}]}